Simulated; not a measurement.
{"formula": "Fr2Cd2O3", "space_group": "C2/m", "property": "effective masses", "method": {"name": "r²SCAN without spin–orbit coupling or phonons, as the bare bands' conductivity masses, averaged over each edge's carriers at 300 K", "program": "The DFT code and BoltzTraP2 26.3.1", "known_error": "In our tests against HSE06 with spin–orbit coupling, r²SCAN's mean masses were 8% off for the electrons of 12 semiconductors and 13% off for the holes of nine, which were mostly too light."}, "notes": ["A carrier's mass is the harmonic mean over directions.", "The distance to the next band is the least at one k-point, among the states within 0.1 eV of the edge.", "Spin–orbit coupling on its heavy atoms can change the masses markedly.", "The remaining notes are on the crystal's structure and ground state.", "Nearly all the compounds of Fr from which the hull is built are copies of like elements' compounds, so a missing competing phase is likelier than usual.", "The gap of an oxide of Zn, Cd, In or tetravalent Sn in r²SCAN is often half the real one."], "caution": "The crystal's structure or ground state is in some doubt; see the notes after the results.", "values": {"electron_mass_mₑ": 0.25, "electron_masses_by_direction_mₑ": {"along b": 0.22, "at 16° from a": 0.23, "at 16° from the normal to the ab plane": 0.32}, "electron_density_of_states_mass_mₑ": 0.25, "effective_density_of_conduction_states_at_300_K_per_cm3": 3.1e+18, "conduction_bottom_at": "Γ", "distance_to_the_next_conduction_band_eV": 2.53, "hole_mass_mₑ": 2.1, "hole_masses_by_direction_mₑ": {"along b": 0.97, "at 6° from a": 3.6, "at 6° from the normal to the ab plane": 9.6}, "hole_density_of_states_mass_mₑ": 2.9, "effective_density_of_valence_states_at_300_K_per_cm3": 1.3e+20, "valence_top_at": "Γ", "distance_to_the_next_valence_band_eV": 0.0}, "structure": {"cell": {"a": 12.485, "b": 3.85, "c": 8.036, "beta": 125.01}, "sites": [["Fr", "4i", 0.437, 0, 0.6682], ["Cd", "4i", 0.1978, 0, 0.088], ["O", "2a", 0, 0, 0], ["O", "4i", 0.1955, 0, 0.7961]], "relaxed_in": "r²SCAN", "starting_structure": "a guess, made by putting other elements into another crystal's structure, with its cell estimated from like compounds, by learned potentials and a fit to DFT's volumes"}, "ground_state": {"method": "r²SCAN", "program": "dft", "energy_above_hull_meV_per_atom": 2, "magnetic_order": "none"}, "notes_on_the_results": {"notes": ["The remaining notes are on the crystal's structure and ground state.", "The crystal's relaxation moved far from the starting structure."]}, "run_times": {"this_property": ["r²SCAN single point with band energies (7 atoms, 60 k-points, bands at 104 k-points): 21 s on 4 vCPUs (Intel Xeon).", "r²SCAN single point with band energies, 4 runs (7 atoms, 60 k-points): from 6 s (bands at 320 k-points) to 13 s (bands at 286 k-points) on 16 vCPUs, summing to 36 s.", "BoltzTraP2, band interpolation and Boltzmann transport (7 atoms, 4 bands, 623 irreducible k-points): 10 s on 4 vCPUs (AMD EPYC).", "Together these used 12 vCPU-minutes."]}}